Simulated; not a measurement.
{"formula": "FrKSb3", "space_group": "Fmmm", "property": "Bader charges", "method": {"name": "r²SCAN+rVV10, with Bader's analysis of the density", "program": "our DFT code", "known_error": "In our tests on over 100 crystals, our DFT code's and VASP's mean charges of an element differed by 0.01 e in the median, and by about 0.3 e at most, in perchlorates, where our DFT code's match a calculation with all the electrons."}, "notes": ["Sites are numbered by element in the order of the structure's list, and are given only where an element's atoms differ by 0.05 e or more.", "A Bader charge is not an oxidation state: in a salt it's usually smaller, and in an alloy it also counts how the atoms share the space.", "Our own script averages the atoms' charges, and gives any maximum of the density on a bond between two like atoms of a non-metal or metalloid to those atoms.", "Electrons between the atoms, as in an electride, count as an atom's unless the density has a maximum there.", "The values leave out spin–orbit coupling.", "The remaining notes are on the crystal's structure and ground state.", "Nearly all the compounds of Fr from which the hull is built are copies of like elements' compounds, so a missing competing phase is likelier than usual."], "caution": "The crystal's structure or ground state is in some doubt; see the notes after the results.", "values": {"mean_charges_e": {"Fr": 0.73, "K": 0.78, "Sb": -0.5}, "charges_of_unlike_sites_e": {"Sb1": -0.58, "Sb2": -0.47}, "mean_basin_volumes_Å3": {"Fr": 47.7, "K": 23.8, "Sb": 49.0}}, "structure": {"cell": {"a": 9.024, "b": 10.897, "c": 17.782}, "sites": [["Fr", "8f", 0.25, 0.25, 0.25], ["K", "8h", 0, 0.2342, 0], ["Sb", "8i", 0, 0, 0.1503], ["Sb", "16n", 0.2259, 0, 0.4219]], "relaxed_in": "r²SCAN+rVV10", "starting_structure": "a guess, made by putting other elements into another crystal's structure, with its cell estimated from like compounds, by learned potentials and a fit to DFT's volumes"}, "ground_state": {"method": "r²SCAN+rVV10", "program": "our DFT code", "energy_above_hull_meV_per_atom": 36, "magnetic_order": "none"}, "notes_on_the_results": {"notes": ["The remaining notes are on the crystal's structure and ground state.", "The ground state's bands, in r²SCAN+rVV10, touch or overlap only slightly, and that functional can close a real gap."]}, "run_times": {"this_property": ["Our DFT code, r²SCAN+rVV10 single point with Bader charges (10 atoms, 192 k-points): 14 s on 16 vCPUs (AMD EPYC)."]}}